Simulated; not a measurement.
{"property": "local vibrational modes of a defect", "host": "zinc-blende ZnTe", "formula": "ZnTe", "defect": "N on a site of Te", "symbol": "N_Te", "charge": "-1", "space_group_of_the_host": "F-43m", "series": ["Local modes of an atom on a site of Te in zinc-blende ZnTe", "Local modes of N_Te in zinc-blende ZnTe, by charge", "Local modes of N_Te(-1) across hosts"], "method": "Every value is calculated by DFT, and not measured, in the plane-wave PAW program VASP 6.6.1, and is in the meta-GGA r²SCAN unless it's under another method's name. The cell has 64 sites, on the lattice of r²SCAN in our DFT code, with a shifted 2×2×2 k-mesh, a cutoff of 500 eV and the PAW files N_GW_new, Te_GW and Zn_GW. Its charge has a uniform background, and its forces no correction for that. Each run began with a rough one in PBEsol, from neutral atoms, whose mismatch in charge can set off a BRMIX warning there. The form and spin that it starts from were the lowest at this charge in HSE06, in a search of many sites, shapes and spins in our DFT code, on an earlier build, in which this charge is stable for some Fermi levels. That leaves out states whose carrier spreads into the host's bands. Such a search misses a lower form in about 4% of cases. r²SCAN relaxed that start, and moved the light atom (N#1) by ±0.02 Å along three axes. The other force constants began as the perfect supercell's in r²SCAN, with guessed springs for new bonds. Those that a local mode needs were then calculated, by further moves along it, until at least 95% of it lay along calculated moves. That analysis is by our own code. To compare methods, r²SCAN, the screened hybrid HSE06 and the GGAs PBEsol and RPBE were each set to relax the defect in a cell of 64 sites with one k-point, and to move it there along the highest of those modes, up to three (only the highest of a degenerate set), allowing for a small change in their shape. All keep that one lattice. Each method's own would change its values. There is no dispersion term, spin–orbit coupling, temperature or zero-point expansion of the lattice.", "lab_check": "For modes of heavier atoms, r²SCAN passed a check against 45 measured lines in semiconductors, with none in an oxide. It found no mode for one. Its harmonic values of the rest were 2.0% off on average and 9% at worst, and its changes between defects in one host were 8% off, with the right sign in 269 of the 270 that were over 3%. HSE06 was about 2% off, and PBEsol and RPBE 3 to 4% too low. Over both H and heavier atoms, 45 isotope shifts were 4.6% off. Most of the measured lines were read in abstracts, reviews and tables, and no mode in a gap of the host's bands was among them.", "known_error": "No larger cell was tried in this host. In silicon, a cell of this size with this k-mesh mostly gave wavenumbers up to 3% lower than one of 216 sites, and another structure for H beside Pt or Ag. Harder PAW files at 950 eV changed 115 defects' modes by 0.5% on average and 7% at most. Moving every atom changed three defects' by at most 0.2%. A mode near a band's edge can count as local in one cell and not in another, and one can be missed if it's weakly localised, above all in a gap, or if it lies mostly on a displaced neighbour. Under 1,000 cm⁻¹ HSE06's values, which come from its forces, are now and then rough. ", "definitions": "A local mode here lies outside the perfect crystal's phonon bands (over 1% above their top, or in a gap and 2.5% clear of them), and has at least 30% of its kinetic energy on the light atoms and their neighbours. The defect's other atoms may have modes of their own, which are given apart, and only where they were calculated and lie over 2% above the bands. The point group is that of the atoms within about 3 Å of the defect, to 0.05 Å. Modes that it makes degenerate are given as one, at their mean, since the cell's shape and its k-points can split them, and can lower the point group too. Wavenumbers are harmonic unless they're called anharmonic, and are for each element's commonest isotope. Whether a mode shows in infrared absorption or Raman scattering isn't calculated. A light atom's force constants and own wavenumbers are with every other atom held, along its three principal axes, and aren't lines of a spectrum. Its quartiles are those of the wavenumbers among which its kinetic energy along that axis is shared once all atoms move. Inside the host's bands these are rough, since they rest mostly on the perfect crystal's force constants, and are no sharp lines. A small v is a vacancy.", "structure_in_r²SCAN": {"shape": "One N lies on a 4-fold site of Te, with 4 Zn at 1.99 Å.", "point_group": "Td", "atoms_Å": {"N#1": "0.000 0.000 0.000", "Zn#2": "-1.150 -1.150 -1.151", "Zn#3": "-1.150 1.151 1.150", "Zn#4": "1.151 -1.150 1.150", "Zn#5": "1.150 1.151 -1.151"}, "largest_force_left_eV/Å": 0.003}, "electrons_in_r²SCAN": {"net_spin_μB": 0, "least_gap_within_one_spin_at_the_k_point_eV": 2.1, "energies_of_other_net_spins_above_it_unrelaxed_with_64_sites_and_one_k_point_eV": {"2 μB": 2.06}}, "top_of_the_host's_phonon_bands_in_r²SCAN": "204 cm⁻¹, from the force constants of a perfect cell of 216 sites. Those lack the long-range field of the longest longitudinal optical waves, which may lie higher, or in a gap. Without that field a gap among the optical bands can also close, and a mode in it then isn't listed.", "local_modes": [{"r²SCAN_wavenumber_cm⁻¹": 509, "degeneracy": 3, "split_in_this_cell_into_cm⁻¹": [509, 509, 508], "lies": "150% above the host's phonon bands", "shares_of_its_kinetic_energy": {"N#1": 0.92}, "isotopes_in_r²SCAN": [{"change": "¹⁵N in place of ¹⁴N at N#1", "wavenumber_cm⁻¹": 493, "shift_cm⁻¹": -15.9}], "by_method_with_64_sites_and_one_k_point_cm⁻¹": {"r²SCAN": 511, "HSE06": 519, "PBEsol": 497, "RPBE": 496}, "methods'_range_as_%_of_their_mean": 4.6}, {"r²SCAN_wavenumber_cm⁻¹": 231, "degeneracy": 1, "lies": "13% above the host's phonon bands", "motion": "It's mostly a motion of other atoms, with under a tenth of its kinetic energy on N#1.", "shares_of_its_kinetic_energy": {"Zn#4": 0.24, "Zn#2": 0.24, "Zn#3": 0.24, "Zn#5": 0.23}, "moves_for_a_longest_of_1": {"Zn#2": "-0.57 -0.57 -0.58", "Zn#3": "-0.57 0.57 0.58", "Zn#4": "0.58 -0.57 0.58", "Zn#5": "0.57 0.56 -0.57"}, "changes_of_bonds_with_those_moves": {"N#1–Zn#4": 1.0, "N#1–Zn#3": 0.99, "N#1–Zn#2": 0.99, "N#1–Zn#5": 0.99}, "by_method_with_64_sites_and_one_k_point_cm⁻¹": {"r²SCAN": 231, "HSE06": 236, "PBEsol": 225, "RPBE": 229}, "methods'_range_as_%_of_their_mean": 4.8}], "light_atoms_in_r²SCAN": [{"atom": "N#1", "neighbours_Å": {"Zn#4": 1.992, "Zn#3": 1.992, "Zn#2": 1.992, "Zn#5": 1.992}, "principal_axes": [{"axis": "0.16 0.65 0.74", "force_constant_eV/Å²": 12.4, "own_wavenumber_cm⁻¹": 490, "quartiles_cm⁻¹": [510, 510, 510]}, {"axis": "-0.41 0.72 -0.56", "force_constant_eV/Å²": 12.4, "own_wavenumber_cm⁻¹": 490, "quartiles_cm⁻¹": [510, 510, 510]}, {"axis": "0.90 0.21 -0.38", "force_constant_eV/Å²": 12.3, "own_wavenumber_cm⁻¹": 489, "quartiles_cm⁻¹": [510, 510, 510]}]}], "bonds_by_method_with_64_sites_and_one_k_point_Å": {"mean from N#1 to Zn#4, Zn#3, Zn#2 and Zn#5": {"r²SCAN": 1.992, "HSE06": 1.992, "PBEsol": 1.99, "RPBE": 2.004}}, "host_crystal": {"primitive_cell_Å": ["3.0570 -3.0570 0.0000", "-3.0570 0.0000 -3.0570", "3.0570 3.0570 0.0000"], "supercell_matrices": {"64 sites": [[-2, -4, -2], [-2, 0, 2], [-2, 0, -2]]}}, "run_times": ["r²SCAN relaxation, force constants and local modes, in VASP, in the small cell, on a 2×2×2 k-mesh (64 atoms): 8,079 s on 32 vCPUs (Intel Xeon).", "r²SCAN relaxation and displacements, in VASP, in the small cell (64 atoms): 1,209 s on 16 vCPUs (Intel Xeon).", "HSE06 relaxation and displacements, in VASP, in the small cell (64 atoms): 2,346 s on 32 vCPUs (AMD EPYC).", "PBEsol relaxation and displacements, in VASP, in the small cell (64 atoms): 736 s on 16 vCPUs (AMD EPYC).", "RPBE relaxation and displacements, in VASP, in the small cell (64 atoms): 579 s on 16 vCPUs (AMD EPYC).", "r²SCAN single point at another spin, in VASP, in the small cell (64 atoms): 170 s on 32 vCPUs (Intel Xeon)."]}